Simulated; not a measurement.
{"material": "R-3m KNdTe₂(10-11) on F-43m InP(110)", "family": "junctions of semiconductors and insulators", "design": {"substrate": "InP", "film": "KNdTe2", "fit": 1}, "method": "One abrupt interface between two stoichiometric slabs in vacuum, at 0 K, with the film strained to the substrate. Indices are on the axes of each space group's standard setting. Each crystal was relaxed beforehand in r²SCAN+rVV10 in VASP. The learned potential PET-MAD ranked its faces and endings, and with D3 chose the arrangement, and but for magnetic metals and some other magnets set the film's thinning and inner displacements and each slab's far face, which DFT holds as they are. r²SCAN+rVV10 in our DFT code (PAW, 480 eV, dipole correction) relaxed up to 6 Å on each side of the interface, and the same atoms of each slab alone, for up to three pairs of endings. The values are those of the pair with the highest work of separation less the cost of its two cuts, which is the potential's less what the bare slabs gain in DFT. Band edges are those of the unstrained bulk crystals in HSE06, plus any spin–orbit shift from r²SCAN in VASP, lined up by the atoms' potentials in each slab's middle, and followed to the interface along any field there.", "check_against_measurements": {"summary": "The valence offsets were compared with published measurements on 103 pairs, whatever face was measured, and the conduction offsets on 40, many of them derived from measured gaps. They were 0.91 and 0.93 eV off (root mean square). Half of the valence offsets were within 0.38 eV, but 19 missed by over 1 eV, and the worst by 3.9 eV. Sorted afterwards, those with a face that is said to be made neutral by a partly filled plane, or with a warning of a field, did no better than predicting no change, and those with a gap of over 6 eV were about 1.2 eV off. The work and the dipole are unchecked. About a fifth of the library was added after this comparison: most of its magnets, ordered alloys and semimetals, every crystal of over 24 atoms, and those with Pr, Nd or a noble gas.", "properties": {"valence offset": {"bar": "missed, with a mean error in a change of 0.92 eV, against a bar of 0.35 and 1.76 for predicting no change", "least_change_taken_as_resolved": "0.95 eV"}, "conduction offset": {"bar": "missed, with a mean error in a change of 0.70 eV, against a bar of 0.35 and 1.42 for predicting no change", "least_change_taken_as_resolved": "0.95 eV"}}}, "known_limit": "Our DFT code often warns that a k-mesh, which is shifted off Γ, lacks the crystal's symmetry. For 107 bulk crystals with that warning, the HSE06 gaps were within 0.1 eV of VASP's. Its effect on the slabs is untested.", "warnings": ["The 4f electrons of Nd are held in the core, as for a trivalent atom, by pslibrary's PAW files with an added f projector that was set by agreement with VASP.", "In real KNdTe₂, 4f levels can lie inside this gap, which may then be narrower, and neither code has them.", "Nothing tests how far the two crystals would react in time, or whether this interface could be grown. Other faces, endings or oxygen contents can give very different values."], "caution": "Some of these results are doubtful; see the notes after them.", "substrate": {"formula": "InP", "space_group": "F-43m", "lattice_lengths_A": [5.886, 5.886, 5.886], "face": "(110)", "cells_in_the_ending": 1, "outer_planes_before_relaxing": "InP, InP at 2.1 Å", "on_the_relaxed_bare_face": "each element's outermost atom lies at a depth of 0.0 Å for P and 0.7 Å for In", "hse06_gap_eV": 1.38, "r2scan_rvv10_gap_without_spin_orbit_coupling_eV": 1.06, "spin_orbit_coupling_included": true, "bare_ionisation_energy_eV": 5.61, "bare_electron_affinity_eV": 4.23}, "film": {"formula": "KNdTe2", "space_group": "R-3m", "lattice_lengths_A": [4.596, 4.596, 24.346], "face": "(10-11)", "cells_in_the_ending": 2, "outer_planes_before_relaxing": "K, Te₂ at 0.9 Å, Nd₂ at 2.0 Å, Te₂ at 3.0 Å", "on_the_relaxed_bare_face": "each element's outermost atom lies at a depth of 0.0 Å for K, 0.8 Å for Te and 2.1 Å for Nd", "note": "The lattice lengths are the unstrained crystal's, and the bare levels the strained film's.", "hse06_gap_eV": 1.59, "r2scan_rvv10_gap_without_spin_orbit_coupling_eV": 1.52, "spin_orbit_coupling_included": true, "bare_ionisation_energy_eV": 4.35, "bare_electron_affinity_eV": 2.76}, "fit": "4 cells of KNdTe₂(10-11) on 6 of InP(110), with [01-1-1] along [1-10], in 147.0 Å² and 228 atoms; the film is strained by +0.8% and −3.5% in the plane and +0.4% along its normal", "values": {"valence_offset_eV": 0.26, "conduction_offset_eV": 0.46, "work_of_separation_J_per_m2": 0.37, "shortest_distance_across_A": 2.87, "interface_dipole_eV": -1.01, "alignment": "staggered (type II), with the lower conduction edge in InP and the higher valence edge in KNdTe₂"}, "standard_errors": {}, "definitions": {"valence_offset_eV": "The film's valence edge less the substrate's.", "conduction_offset_eV": "The film's conduction edge less the substrate's.", "work_of_separation_J_per_m2": "The energy to part the interface into two relaxed slabs, with the film still strained.", "shortest_distance_across_A": "The shortest distance between an atom of the substrate and one of the film.", "interface_dipole_eV": "How far joining raises the film's levels against the substrate's, from where a common vacuum level puts them."}, "search": ["the learned potential PET-MAD, with D3's dispersion, relaxed 32 placings, and has a work of separation of 0.43 J/m² for this one", "InP ends, before relaxing and in one cell of its face, in InP, InP at 2.1 Å", "KNdTe₂(10-11) is made neutral by a partly filled outer plane, and ends, before relaxing and in 2 cells of its face, in K, Te₂ at 0.9 Å, Nd₂ at 2.0 Å, Te₂ at 3.0 Å", "the potential has no spin, and was given La in place of Nd"], "other_endings": [], "bonding": "shortest distance across 2.87 Å (Te–In, the film's atom first); contacts within 1.17 times their covalent radii and 0.7 Å of both atoms' shortest: Te–In 2.0 per nm² at 2.87–2.93 Å, K–P 2.0 per nm² at 3.08–3.19 Å, Nd–P 2.0 per nm² at 3.11–3.47 Å, K–In 2.0 per nm² at 3.45–3.74 Å", "structure": {"cell_A": [[-8.324, 0.0, 0.0], [-4.162, -17.658, 0.0], [0.0, 0.0, 60.48]], "symbols": "In P In P In P In P In P In P In P In P In P In P In P In P In P In P In P In P In P In P In P In P In P In P In P In P In P In P In P In P In P In P In P In P In P In P In P In P In P In P In P In P In P In P In P In P In P In P In P In P In P In P In P In P In P In P In P In P In P In P In P In P In P In P In P In P In P In P K Te Te Nd Nd Te Te K K Te Te Nd Nd Te Te K K Te Te Nd Nd Te Te K K Te Te Nd Nd Te Te K K Te Te Nd Nd Te Te K K Te Te Nd Nd Te Te K K Te Te Nd Nd Te Te K K Te Te Nd Nd Te Te K K Te Te Nd Nd Te Te K K Te Te Nd Nd Te Te K K Te Te Nd Nd Te Te K K Te Te Nd Nd Te Te K", "substrate_atoms": 132, "positions_from_the_learned_potential_A": [[-8.33, -12.19, 7.79], [-6.24, -7.54, 7.13], [-6.24, -8.84, 9.35], [-8.32, -10.31, 9.45], [-8.32, -11.79, 11.54], [-6.24, -7.39, 11.48], [-6.24, -8.83, 13.59], [-8.32, -10.3, 13.59], [-8.32, -11.77, 15.67], [-6.24, -7.36, 15.67], [-6.24, -8.83, 17.75], [-8.32, -10.3, 17.75], [-8.32, -11.77, 19.83], [-6.24, -7.36, 19.83], [-6.24, -8.83, 21.91], [-8.32, -10.3, 21.91], [-8.34, -11.71, 24.04], [-6.25, -7.41, 24.05], [-6.29, -8.89, 26.13], [-8.34, -10.37, 26.34], [-8.01, -12.33, 28.09], [-6.33, -7.15, 28.11], [-8.33, -6.3, 7.79], [-6.24, -1.65, 7.13], [-6.24, -2.96, 9.35], [-8.32, -4.42, 9.45], [-8.32, -5.91, 11.54], [-6.24, -1.5, 11.48], [-6.24, -2.94, 13.59], [-8.32, -4.41, 13.59], [-8.32, -5.89, 15.67], [-6.24, -1.47, 15.67], [-6.24, -2.94, 17.75], [-8.32, -4.41, 17.75], [-8.32, -5.89, 19.83], [-6.24, -1.47, 19.83], [-6.24, -2.94, 21.91], [-8.32, -4.41, 21.91], [-8.33, -5.92, 23.94], [-6.23, -1.49, 23.97], [-6.29, -2.82, 26.13], [-8.35, -4.36, 25.98], [-8.6, -5.99, 27.81], [-6.42, -1.56, 28.32], [-4.16, -12.19, 7.79], [-2.08, -7.54, 7.13], [-10.4, -8.84, 9.35], [-4.16, -10.31, 9.45], [-4.16, -11.79, 11.54], [-2.08, -7.39, 11.48], [-2.08, -8.83, 13.59], [-4.16, -10.3, 13.59], [-4.16, -11.77, 15.67], [-2.08, -7.36, 15.67], [-2.08, -8.83, 17.75], [-4.16, -10.3, 17.75], [-4.16, -11.77, 19.83], [-2.08, -7.36, 19.83], [-2.08, -8.83, 21.91], [-4.16, -10.3, 21.91], [-4.16, -11.76, 23.97], [-2.08, -7.41, 24.08], [-2.11, -8.78, 26.25], [-4.17, -10.3, 26.15], [-4.01, -12.28, 27.68], [-2.35, -7.2, 28.45], [-4.16, -6.3, 7.79], [-2.08, -1.65, 7.13], [-2.08, -2.96, 9.35], [-4.16, -4.42, 9.45], [-4.16, -5.91, 11.54], [-2.08, -1.5, 11.48], [-2.08, -2.94, 13.59], [-4.16, -4.41, 13.59], [-4.16, -5.89, 15.67], [-2.08, -1.47, 15.67], [-2.08, -2.94, 17.75], [-4.16, -4.41, 17.75], [-4.16, -5.89, 19.83], [-2.08, -1.47, 19.83], [-2.08, -2.94, 21.91], [-4.16, -4.41, 21.91], [-4.17, -5.93, 23.94], [-2.08, -1.47, 23.98], [-2.14, -2.93, 26.05], [-4.24, -4.31, 25.9], [-4.28, -5.56, 28.02], [-2.15, -1.65, 28.25], [-4.16, -0.42, 7.79], [-6.24, -13.42, 7.13], [-6.24, -14.73, 9.35], [-8.32, -16.19, 9.45], [-4.16, -0.02, 11.54], [-6.24, -13.28, 11.48], [-6.24, -14.72, 13.59], [-8.32, -16.19, 13.59], [-4.16, 0.0, 15.67], [-6.24, -13.24, 15.67], [-6.24, -14.72, 17.75], [-8.32, -16.19, 17.75], [-4.16, 0.0, 19.83], [-6.24, -13.24, 19.83], [-6.24, -14.72, 21.91], [-8.32, -16.19, 21.91], [-4.16, -0.01, 23.95], [-6.27, -13.21, 24.0], [-6.19, -14.83, 25.96], [-8.29, -16.25, 26.05], [-4.27, -0.24, 27.97], [-5.93, -13.77, 28.25], [-8.33, -0.42, 7.79], [-10.41, -13.42, 7.13], [-10.4, -14.73, 9.35], [-4.16, -16.19, 9.45], [-8.32, -0.02, 11.54], [-10.4, -13.28, 11.48], [-10.41, -14.72, 13.59], [-4.16, -16.19, 13.59], [0.0, 0.0, 15.67], [-10.41, -13.24, 15.67], [-10.41, -14.72, 17.75], [-4.16, -16.19, 17.75], [0.0, 0.0, 19.83], [-10.41, -13.24, 19.83], [-10.41, -14.72, 21.91], [-4.16, -16.19, 21.91], [-8.29, -0.06, 23.88], [-10.4, -13.22, 23.99], [-10.31, -14.71, 26.05], [-4.08, -16.19, 25.91], [-0.13, -0.43, 27.49], [-10.24, -13.45, 28.28], [-5.1, -10.18, 53.35], [-6.8, -7.4, 52.53], [-7.94, -11.78, 52.6], [-10.05, -13.64, 51.31], [-9.01, -9.18, 51.26], [-3.28, -10.89, 50.43], [-2.2, -6.48, 50.39], [-5.09, -7.95, 49.47], [-6.15, -12.43, 49.53], [-6.89, -5.08, 48.37], [-7.92, -9.52, 48.36], [-10.45, -11.24, 47.38], [-9.41, -6.82, 47.38], [-3.53, -8.48, 46.34], [-4.57, -12.9, 46.34], [-5.3, -5.64, 45.41], [-6.34, -10.05, 45.41], [-9.14, -11.62, 44.48], [-8.1, -7.2, 44.48], [-2.22, -8.86, 43.43], [-3.26, -13.27, 43.43], [-3.62, -6.1, 42.39], [-4.66, -10.52, 42.39], [-7.47, -12.09, 41.47], [-6.42, -7.67, 41.47], [-9.23, -9.24, 40.53], [-10.27, -13.65, 40.53], [-2.31, -6.48, 39.49], [-3.35, -10.89, 39.49], [-5.79, -12.55, 38.45], [-4.75, -8.14, 38.45], [-7.55, -9.71, 37.52], [-6.51, -5.29, 37.52], [-9.32, -6.86, 36.59], [-10.36, -11.27, 36.59], [-4.48, -12.93, 35.55], [-3.44, -8.51, 35.55], [-5.96, -10.22, 34.53], [-4.77, -5.86, 34.33], [-7.69, -7.29, 33.55], [-8.89, -11.89, 33.76], [-3.39, -13.35, 32.4], [-10.46, -9.06, 32.63], [-4.73, -10.62, 31.74], [-3.27, -6.32, 31.54], [-5.95, -7.94, 30.47], [-7.45, -11.94, 30.91], [-8.88, -9.33, 29.66], [-3.02, -1.35, 53.35], [-8.88, -16.23, 52.53], [-5.86, -2.95, 52.6], [-7.97, -4.81, 51.31], [-6.93, -0.35, 51.26], [-1.2, -2.06, 50.43], [-4.28, -15.31, 50.39], [-7.18, -16.78, 49.47], [-4.07, -3.6, 49.53], [-8.97, -13.91, 48.37], [-5.84, -0.69, 48.36], [-8.37, -2.41, 47.38], [-11.49, -15.65, 47.38], [-5.61, -17.31, 46.34], [-2.49, -4.07, 46.34], [-7.38, -14.46, 45.41], [-4.25, -1.22, 45.41], [-7.06, -2.79, 44.48], [-10.18, -16.03, 44.48], [-0.14, -0.03, 43.43], [-1.18, -4.44, 43.43], [-5.7, -14.93, 42.39], [-2.58, -1.69, 42.39], [-5.38, -3.26, 41.47], [-8.51, -16.5, 41.47], [-7.15, -0.41, 40.53], [-8.19, -4.82, 40.53], [-4.39, -15.31, 39.49], [-1.27, -2.06, 39.49], [-3.71, -3.72, 38.45], [-6.83, -16.97, 38.45], [-5.47, -0.88, 37.52], [-8.59, -14.12, 37.52], [-11.4, -15.69, 36.59], [-8.28, -2.44, 36.59], [-2.4, -4.1, 35.55], [-5.52, -17.34, 35.55], [-3.74, -1.46, 34.35], [-7.0, -14.65, 34.52], [-9.84, -16.26, 33.61], [-6.55, -2.83, 33.16], [-9.33, -4.46, 32.52], [-4.42, -17.5, 32.41], [-2.44, -1.84, 31.33], [-6.1, -14.78, 31.5], [-8.26, -16.81, 30.62], [-4.7, -3.9, 30.25], [-11.26, -15.94, 29.77]], "relaxed_positions_A": [[-8.33, -12.19, 7.79], [-6.24, -7.54, 7.13], [-6.24, -8.84, 9.35], [-8.32, -10.31, 9.45], [-8.32, -11.79, 11.54], [-6.24, -7.39, 11.48], [-6.24, -8.83, 13.59], [-8.32, -10.3, 13.59], [-8.32, -11.77, 15.67], [-6.24, -7.36, 15.67], [-6.24, -8.83, 17.75], [-8.32, -10.3, 17.75], [-8.32, -11.77, 19.83], [-6.24, -7.36, 19.83], [-6.24, -8.83, 21.91], [-8.32, -10.3, 21.91], [-8.36, -11.73, 24.05], [-6.26, -7.38, 23.97], [-6.38, -8.78, 26.1], [-8.36, -10.39, 26.29], [-8.01, -12.29, 28.1], [-6.5, -7.34, 28.15], [-8.33, -6.3, 7.79], [-6.24, -1.65, 7.13], [-6.24, -2.96, 9.35], [-8.32, -4.42, 9.45], [-8.32, -5.91, 11.54], [-6.24, -1.5, 11.48], [-6.24, -2.94, 13.59], [-8.32, -4.41, 13.59], [-8.32, -5.89, 15.67], [-6.24, -1.47, 15.67], [-6.24, -2.94, 17.75], [-8.32, -4.41, 17.75], [-8.32, -5.89, 19.83], [-6.24, -1.47, 19.83], [-6.24, -2.94, 21.91], [-8.32, -4.41, 21.91], [-8.35, -5.91, 23.95], [-6.23, -1.5, 23.98], [-6.29, -2.86, 26.15], [-8.41, -4.28, 25.93], [-8.57, -6.09, 27.61], [-6.36, -1.6, 28.36], [-4.16, -12.19, 7.79], [-2.08, -7.54, 7.13], [-10.4, -8.84, 9.35], [-4.16, -10.31, 9.45], [-4.16, -11.79, 11.54], [-2.08, -7.39, 11.48], [-2.08, -8.83, 13.59], [-4.16, -10.3, 13.59], [-4.16, -11.77, 15.67], [-2.08, -7.36, 15.67], [-2.08, -8.83, 17.75], [-4.16, -10.3, 17.75], [-4.16, -11.77, 19.83], [-2.08, -7.36, 19.83], [-2.08, -8.83, 21.91], [-4.16, -10.3, 21.91], [-4.18, -11.76, 23.99], [-2.09, -7.43, 24.09], [-2.14, -8.82, 26.32], [-4.24, -10.26, 26.11], [-4.05, -12.24, 27.65], [-2.34, -7.24, 28.43], [-4.16, -6.3, 7.79], [-2.08, -1.65, 7.13], [-2.08, -2.96, 9.35], [-4.16, -4.42, 9.45], [-4.16, -5.91, 11.54], [-2.08, -1.5, 11.48], [-2.08, -2.94, 13.59], [-4.16, -4.41, 13.59], [-4.16, -5.89, 15.67], [-2.08, -1.47, 15.67], [-2.08, -2.94, 17.75], [-4.16, -4.41, 17.75], [-4.16, -5.89, 19.83], [-2.08, -1.47, 19.83], [-2.08, -2.94, 21.91], [-4.16, -4.41, 21.91], [-4.16, -5.92, 23.98], [-2.11, -1.47, 24.0], [-2.22, -2.95, 26.11], [-4.28, -4.39, 26.01], [-4.46, -5.82, 28.09], [-2.12, -1.66, 28.32], [-4.16, -0.42, 7.79], [-6.24, -13.42, 7.13], [-6.24, -14.73, 9.35], [-8.32, -16.19, 9.45], [-4.16, -0.02, 11.54], [-6.24, -13.28, 11.48], [-6.24, -14.72, 13.59], [-8.32, -16.19, 13.59], [-4.16, 0.0, 15.67], [-6.24, -13.24, 15.67], [-6.24, -14.72, 17.75], [-8.32, -16.19, 17.75], [-4.16, 0.0, 19.83], [-6.24, -13.24, 19.83], [-6.24, -14.72, 21.91], [-8.32, -16.19, 21.91], [-4.18, -0.01, 23.97], [-6.27, -13.23, 24.0], [-6.17, -14.84, 26.0], [-8.29, -16.24, 26.08], [-4.23, -0.24, 28.03], [-5.94, -13.76, 28.27], [-8.33, -0.42, 7.79], [-10.41, -13.42, 7.13], [-10.4, -14.73, 9.35], [-4.16, -16.19, 9.45], [-8.32, -0.02, 11.54], [-10.4, -13.28, 11.48], [-10.41, -14.72, 13.59], [-4.16, -16.19, 13.59], [0.0, 0.0, 15.67], [-10.41, -13.24, 15.67], [-10.41, -14.72, 17.75], [-4.16, -16.19, 17.75], [0.0, 0.0, 19.83], [-10.41, -13.24, 19.83], [-10.41, -14.72, 21.91], [-4.16, -16.19, 21.91], [-8.31, -0.07, 23.9], [-10.42, -13.24, 24.0], [-10.3, -14.7, 26.09], [-4.06, -16.21, 25.94], [-0.09, -0.46, 27.55], [-10.28, -13.4, 28.3], [-5.08, -10.21, 53.35], [-6.78, -7.43, 52.52], [-7.92, -11.81, 52.59], [-10.03, -13.67, 51.3], [-8.99, -9.21, 51.25], [-3.26, -10.92, 50.42], [-2.18, -6.51, 50.38], [-5.07, -7.98, 49.46], [-6.13, -12.46, 49.52], [-6.87, -5.11, 48.36], [-7.9, -9.55, 48.35], [-10.43, -11.27, 47.37], [-9.39, -6.85, 47.37], [-3.51, -8.51, 46.33], [-4.55, -12.93, 46.33], [-5.27, -5.67, 45.4], [-6.32, -10.08, 45.4], [-9.12, -11.65, 44.47], [-8.08, -7.23, 44.47], [-2.2, -8.89, 43.43], [-3.24, -13.3, 43.43], [-3.6, -6.13, 42.38], [-4.64, -10.55, 42.38], [-7.44, -12.12, 41.46], [-6.4, -7.7, 41.46], [-9.21, -9.27, 40.53], [-10.25, -13.68, 40.53], [-2.29, -6.51, 39.48], [-3.33, -10.92, 39.48], [-5.77, -12.58, 38.44], [-4.73, -8.17, 38.44], [-7.53, -9.74, 37.51], [-6.49, -5.32, 37.51], [-9.3, -6.89, 36.58], [-10.34, -11.3, 36.58], [-4.46, -12.96, 35.54], [-3.42, -8.54, 35.54], [-5.9, -10.32, 34.7], [-4.71, -5.88, 34.49], [-7.62, -7.32, 33.7], [-8.83, -11.95, 33.78], [-3.36, -13.44, 32.52], [-10.33, -9.12, 32.75], [-4.66, -10.61, 31.95], [-3.27, -6.44, 31.68], [-5.73, -8.01, 31.11], [-7.34, -11.97, 30.93], [-8.57, -9.14, 29.78], [-3.0, -1.38, 53.35], [-8.86, -16.26, 52.52], [-5.84, -2.98, 52.59], [-7.95, -4.84, 51.3], [-6.91, -0.38, 51.25], [-1.18, -2.09, 50.42], [-4.26, -15.34, 50.38], [-7.16, -16.81, 49.46], [-4.05, -3.63, 49.52], [-8.95, -13.94, 48.36], [-5.82, -0.72, 48.35], [-8.35, -2.44, 47.37], [-11.47, -15.68, 47.37], [-5.59, -17.34, 46.33], [-2.47, -4.1, 46.33], [-7.36, -14.49, 45.4], [-4.23, -1.25, 45.4], [-7.04, -2.82, 44.47], [-10.16, -16.06, 44.47], [-0.12, -0.06, 43.43], [-1.16, -4.47, 43.43], [-5.68, -14.96, 42.38], [-2.56, -1.72, 42.38], [-5.36, -3.29, 41.46], [-8.49, -16.53, 41.46], [-7.13, -0.44, 40.53], [-8.17, -4.85, 40.53], [-4.37, -15.34, 39.48], [-1.25, -2.09, 39.48], [-3.69, -3.75, 38.44], [-6.81, -17.0, 38.44], [-5.45, -0.91, 37.51], [-8.57, -14.15, 37.51], [-11.38, -15.72, 36.58], [-8.26, -2.47, 36.58], [-2.38, -4.13, 35.54], [-5.5, -17.37, 35.54], [-3.69, -1.5, 34.37], [-6.95, -14.7, 34.55], [-9.82, -16.31, 33.62], [-6.51, -2.9, 33.15], [-9.34, -4.48, 32.63], [-4.43, -17.56, 32.42], [-2.44, -1.96, 31.39], [-6.04, -14.78, 31.59], [-8.16, -16.85, 30.69], [-4.62, -4.0, 30.3], [-11.19, -15.92, 29.82]], "largest_force_eV_per_A": 0.073}, "notes_on_the_results": {"warnings": ["KNdTe₂'s bare levels, and so the dipole, are those of its partly filled plane, and may be far from a real surface's. So may the line-up, where the crystals hardly bond.", "The joined cell has rearranged, moving an atom of K in KNdTe₂ by 2.3 Å, and another search could end elsewhere."]}, "run_times": ["structure search with the learned potential PET-MAD and D3 (228 atoms): 464 s on 16 vCPUs (AMD EPYC).", "r²SCAN+rVV10 potentials and edges of a bulk crystal in our DFT code, 2 runs (2 to 4 atoms): 5 to 13 s each on 16 vCPUs (AMD EPYC, Intel Xeon).", "HSE06 band edges of a bulk crystal in our DFT code (2 atoms): 19 s on 16 vCPUs (Intel Xeon).", "HSE06 band edges of a bulk crystal in our DFT code (4 atoms): 37 s on 16 vCPUs (AMD EPYC).", "r²SCAN+rVV10 relaxation of a slab in our DFT code, 3 runs (96 to 228 atoms): 171 to 3,275 s each on 16 vCPUs (AMD EPYC).", "r²SCAN+rVV10 single point of a slab in our DFT code (228 atoms): 300 s on 60 vCPUs (AMD EPYC).", "r²SCAN+rVV10 single point of a slab in our DFT code, 2 runs (96 to 132 atoms): 180 to 221 s each on 16 vCPUs (AMD EPYC)."]}